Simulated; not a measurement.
{"formula": "Cu4Hf7S16", "space_group": "R3m", "property": "elastic stiffness", "method": {"name": "r²SCAN, from the stresses under small strains with the atoms relaxed, at 0 K", "program": "dft", "known_error": "In our tests of r²SCAN on semiconductors and insulators without moments, the bulk modulus was typically 6% from the measured one (167 crystals), and the shear modulus 4%, mostly too high (57)."}, "notes": ["The values leave out spin–orbit coupling.", "The remaining notes are on the crystal's structure and ground state.", "r²SCAN puts Cu's and Ag's filled d levels too high, so such a compound's gap is typically 0.6 to 1.1 eV too narrow, and can close."], "caution": "Some of these results are doubtful; see the notes after them.", "structure": {"cell": {"a": 7.366, "c": 35.621}, "sites": [["Cu", "3a", 0, 0, 0], ["Cu", "3a", 0, 0, 0.1188], ["Cu", "3a", 0, 0, 0.287], ["Cu", "3a", 0, 0, 0.6202], ["Hf", "3a", 0, 0, 0.81], ["Hf", "9b", 0.1614, 0.8386, 0.3892], ["Hf", "9b", 0.1675, 0.8325, 0.8927], ["S", "3a", 0, 0, 0.1845], ["S", "3a", 0, 0, 0.4305], ["S", "3a", 0, 0, 0.6841], ["S", "3a", 0, 0, 0.9334], ["S", "9b", 0.1601, 0.8399, 0.7656], ["S", "9b", 0.1677, 0.8323, 0.2634], ["S", "9b", 0.1705, 0.8295, 0.0176], ["S", "9b", 0.1742, 0.8258, 0.5175]], "relaxed_in": "r²SCAN", "starting_structure": "a guess, made by putting other elements into another crystal's structure, and relaxing or resizing it with learned potentials"}, "values": {"bulk_modulus_GPa": null, "shear_modulus_GPa": null, "young_modulus_GPa": null, "poisson_ratio": null, "elastically_stable": null, "elastic_constants_GPa": null, "density_g_per_cm3": 6.0}, "ground_state": {"method": "r²SCAN", "program": "dft", "energy_above_hull_meV_per_atom": 0, "magnetic_order": "none"}, "notes_on_the_results": {"notes": ["A strain of about 1% moves atoms by up to 0.35 Å, too far for the stresses to be taken as linear in it, so there are no reliable elastic constants. The crystal is very soft along that motion, or unstable. Atoms of the site Cu3, counting that element's sites in the structure's order, move furthest, one of them roughly along [120], under the strain ε₃ = −1%, ε₄ = +1.5% (x along a and y in the plane of a and b).", "A linear fit to the stresses all the same gives, in GPa, C₁₁ = 132, C₁₂ = 49.1, C₁₃ = 35.3, C₃₃ = 111, C₄₄ = −14.2, C₁₄ = −5.5 (atoms relaxed under strains of about 1%, x along a and y in the plane of a and b). By those the crystal would be mechanically unstable, but such a fit can't show that it is. These numbers may be far off, and don't count as results."]}, "run_times": {"this_property": ["r²SCAN relaxation in a fixed cell for the elastic constants, 4 runs (27 atoms, 108 k-points): from 2.0 min to 4.0 min (both of those: 6 steps) on 16 vCPUs, summing to 12 min."]}}